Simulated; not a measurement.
{"formula": "La2Pt3Al5", "space_group": "Ibam", "property": "orbital make-up of the electronic states", "method": {"name": "r²SCAN, with Löwdin's projections of the states", "program": "our DFT code", "known_error": "In our tests on 61 crystals, our DFT code and VASP agreed within 0.05 eV on a centre and 1 point on a share nine times in ten, but another choice of orbitals often changes a share by 10 to 60% of itself, and typically moves a centre by 0.1 eV, or by 0.3 for an early metal's d and 0.7 for a metal's p."}, "notes": ["Our DFT code projects the states on free atoms' orbitals, made orthogonal by Löwdin's method, and our own script averages over energy, so counts and shares are approximate.", "A shell's centre is the mean energy of the middle 80% of its filled states, over all its element's atoms, and its marks are the means around their 10% and 90% points. Its count includes its share of the bonds, so a formally empty shell has one too.", "Energies are from the Fermi level, and states are counted down to −12 eV, or −17 for La 5d and Al 3p. A shell may have gaps between its marks, so its centre is a mean and needn't be a level. Weight in a distant band can pull a mark far out, and the centre too.", "Densities of states are of both spins, and are converged to about 5%, except beside narrow peaks and in dips. Those at the Fermi level are averaged over about 0.1 eV, so beside a steep edge they take in its tail.", "The rest of the states lies in shells that aren't named, such as most elements' outer s, or in no orbital, as between the atoms. Most metals' empty p shells aren't projected on, so their neighbours' counts and shares take in part of that weight.", "The d shell of La is wide enough to take in part of the neighbours' states, so its weight in the filled states and at the Fermi level can be too high.", "The f shell of La is empty in the free atom, so its count is mixed in from other states, and its weight in the filled states and at the Fermi level depends much on the projection.", "These states are calculated without spin–orbit coupling, which would split Pt 5d."], "structure": {"cell": {"a": 10.597, "b": 12.6, "c": 5.88}, "sites": [["La", "8j", 0.2268, 0.3643, 0], ["Pt", "4a", 0, 0, 0.25], ["Pt", "8j", 0.1107, 0.6373, 0], ["Al", "4b", 0.5, 0, 0.25], ["Al", "8g", 0, 0.2231, 0.25], ["Al", "8j", 0.1542, 0.0998, 0]], "relaxed_in": "r²SCAN", "starting_structure": "a guess, made by putting other elements into another crystal's structure, and relaxing or resizing it with learned potentials"}, "values": {"filled_shells": {"La 5d": {"electrons_per_atom": 2.2, "centre_eV": -2.5, "lower_mark_eV": -6.3, "upper_mark_eV": -0.3}, "La 4f": {"electrons_per_atom": 0.2, "centre_eV": -1.98, "lower_mark_eV": -4.8, "upper_mark_eV": -0.2}, "Pt 5d": {"electrons_per_atom": 9.0, "centre_eV": -3.89, "lower_mark_eV": -5.3, "upper_mark_eV": -2.4}, "Al 3p": {"electrons_per_atom": 2.1, "centre_eV": -3.17, "lower_mark_eV": -7.1, "upper_mark_eV": -0.5}}, "states_at_the_fermi_level_per_eV_per_atom": 0.5, "mean_states_per_eV_per_atom_in_ranges_from_the_fermi_level": {"−1.5 to 0 eV": 0.5, "−0.3 to 0 eV": 0.45, "0 to 0.3 eV": 0.46, "0 to 1.5 eV": 0.37}, "shares_at_the_fermi_level_percent": {"Al 3p": 41, "La 5d": 30, "Pt 5d": 16, "La 4f": 3, "the rest": 10}, "states_at_the_fermi_level_per_eV_per_atom_of_its_element": {"La 5d": 0.74, "La 4f": 0.084, "Pt 5d": 0.27, "Al 3p": 0.41}}, "ground_state": {"method": "r²SCAN", "program": "our DFT code", "energy_above_hull_meV_per_atom": 13, "magnetic_order": "none"}, "notes_on_the_results": {"notes": ["Within 1.5 eV of the Fermi level the density of states, per eV and atom and averaged over about 0.1 eV, is highest (0.58) at −1.15 eV. Within 1.5 eV of the Fermi level it is lowest (0.22) at +1.20 eV."]}, "run_times": {"this_property": ["Our DFT code, r²SCAN single point with density of states (20 atoms, 7×7×7 k-mesh, 13×13×13 k-mesh for the density of states): 1.8 min on 16 vCPUs (AMD EPYC)."]}}